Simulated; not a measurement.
{"formula": "Na4P2Se6", "space_group": "C2/m", "property": "effective masses", "method": {"name": "r²SCAN+rVV10 without spin–orbit coupling or phonons, as the bare bands' conductivity masses, averaged over each edge's carriers at 300 K", "program": "The DFT code and BoltzTraP2 26.3.1", "known_error": "In our tests against HSE06 with spin–orbit coupling, r²SCAN's mean masses were 8% off for the electrons of 12 semiconductors and 13% off for the holes of nine, which were mostly too light."}, "notes": ["A carrier's mass is the harmonic mean over directions.", "The distance to the next band is the least at one k-point, among the states within 0.1 eV of the edge.", "Coordinates of k are in the reciprocal axes of the conventional cell.", "The remaining notes are on the crystal's structure and ground state.", "The gap in r²SCAN+rVV10 is typically 20 to 30% too narrow, by our tests."], "structure": {"cell": {"a": 6.981, "b": 11.715, "c": 7.751, "beta": 106.29}, "sites": [["Na", "4g", 0, 0.1618, 0], ["Na", "4h", 0, 0.3196, 0.5], ["P", "4i", 0.4492, 0, 0.8456], ["Se", "4i", 0.2812, 0, 0.2468], ["Se", "8j", 0.2265, 0.3444, 0.2308]], "relaxed_in": "r²SCAN+rVV10", "starting_structure": "a guess, made by putting other elements into another crystal's structure, and relaxing or resizing it with learned potentials"}, "values": {"electron_mass_mₑ": 0.58, "electron_masses_by_direction_mₑ": {"along b": 0.4, "at 8° from [101]": 0.49, "at 2° from [10−1]": 1.6}, "electron_density_of_states_mass_mₑ": 0.64, "effective_density_of_conduction_states_at_300_K_per_cm3": 1.3e+19, "conduction_bottom_at": "zone-boundary point k = (0, 0, 0.5)", "distance_to_the_next_conduction_band_eV": 0.68, "hole_mass_mₑ": 1.3, "hole_masses_by_direction_mₑ": {"along b": 0.6, "at 3° from [101]": 2.4, "at 3° from [10−1]": 5.5}, "hole_density_of_states_mass_mₑ": 2.3, "effective_density_of_valence_states_at_300_K_per_cm3": 8.6e+19, "valence_top_at": "zone-boundary point k = (0, 1, 0)", "distance_to_the_next_valence_band_eV": 0.24}, "ground_state": {"method": "r²SCAN+rVV10", "program": "dft", "energy_above_hull_meV_per_atom": 0, "magnetic_order": "none"}, "run_times": {"this_property": ["r²SCAN+rVV10 single point with band energies, 6 runs (12 atoms, 30 k-points): from 5 s (bands at 55 k-points) to 35 s (bands at 320 k-points) on 16 vCPUs, summing to 1.8 min.", "BoltzTraP2, band interpolation and Boltzmann transport (12 atoms, 3 bands, 605 irreducible k-points): 26 s on 4 vCPUs (AMD EPYC).", "Together these used 31 vCPU-minutes."]}}